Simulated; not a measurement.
{"subject": "Segregation of H to the Σ5 (210)[001] symmetric tilt boundary of Cu (fcc)", "series": ["Guests at the Σ5 (210)[001] symmetric tilt boundary of Cu (fcc), in which the guest changes", "H at the grain boundaries of Cu (fcc), in which the boundary changes", "H at the Σ5 (210)[001] symmetric tilt boundary of fcc metals, in which the host changes"], "method": "Plane-wave PAW r²SCAN, at a cutoff of 510 eV, with no spin–orbit coupling, zero-point energy or entropy. The periodic cell has 180 sites and one guest for every 0.86 nm² of the boundary, 8.8 Å from its images. Its size is fixed, and its second boundary, whose atoms are held, is 12.3 Å away. The learned potential PET-MAD proposed forms at the boundary from 47 starts. r²SCAN relaxed 7 of those forms, mostly the likeliest to be lowest. The perfect crystal, in a cell of 108 sites, was searched likewise. The starts had the guest both on sites and in holes, and an atom that it replaces goes to the perfect crystal. A guest beside a vacancy wasn't tried, and a large one may lie lower there. Relaxations ran to 0.015 eV/Å, looser than the program's default, on 4 k-points with a Gaussian smearing of 0.25 eV. Each energy is a single point on 27 k-points, at a smearing of 0.15 eV, with a search for lower electronic states, extrapolated to no smearing. In those the program solves a few k-points and interpolates to the rest, which isn't its default, and the search's trials take a coarser mesh. The other cells' meshes are about as dense. The other methods are such single points on r²SCAN's lowest structures, scaled to their own volume of Cu: PBEsol (480 eV, lengths × 0.9964) and RPBE (480 eV, lengths × 1.0269). Neighbours are an element's atoms up to 1.25 times as far as its nearest. A segregation energy is a form's energy less that of the guest's lowest form in the perfect crystal, so a negative one means that the boundary binds it. Whether the guest would dissolve or precipitate isn't tested.", "known_errors": "In our tests on 14 cases in metals, twice the area moved the lowest segregation energy by 0.04 eV on average (6% of the mean size, and at most 0.20 eV), and the change in the work of separation by 0.05 eV on average (5% of the mean size, and at most 0.39 eV). Harder searches on other potentials found a form over 0.05 eV lower, in the bulk or at the boundary, in none of 40 random cases, and on the faces in 1 of 40.", "lab_check": "This sort missed its lab check, of segregation energies in metals. Differences between guests' enthalpies in one metal were off by 0.43 eV, or 139% of their measured size. The median of three of our higher-energy boundaries stood for a polycrystal. Ours is the lowest site's energy at 0 K, while a measurement is made hot, and averages over many sites.", "clean_boundary": {"method": "r²SCAN", "crystal": "fcc", "sigma": 5, "disorientation_deg": 36.87, "energy_J_m2": 0.999, "excess_volume_A": 0.35, "work_of_separation_J_m2": 2.86, "roomiest_hole_radius_A": 2.02, "roomiest_hole_radius_in_the_bulk_A": 1.79, "repeat_in_coincidence_cells": 1, "found_by": "A search of 1,082 trials on interatomic potentials, ranked by the learned PET-MAD, varied the grains' slide, the boundary's number of atoms and its repeat, at the crystal's composition. r²SCAN relaxed the lowest candidates, and this is the lowest of those that ended soundly, or the simplest that ties with it."}, "in_the_perfect_crystal": [{"form": "interstitial", "r²SCAN": {"nearest_site_of_the_clean_cell_A": 1.79, "guest_to_neighbours_A": {"Cu": [1.83, 1.83, 1.83, 1.83, 1.83, 1.83]}, "guest_Voronoi_volume_A3": 6.1, "largest_move_of_the_host_A": 0.04, "guest_Bader_charge_e": -0.28}}, {"form": "interstitial", "r²SCAN": {"nearest_site_of_the_clean_cell_A": 1.55, "guest_to_neighbours_A": {"Cu": [1.64, 1.64, 1.64, 1.64]}, "guest_Voronoi_volume_A3": 7.0, "largest_move_of_the_host_A": 0.09, "guest_Bader_charge_e": -0.3, "above_the_lowest_eV": 0.21}}], "at_the_boundary": [{"form": "interstitial, on the plane", "such_places_per_nm2": 7.0, "r²SCAN": {"nearest_site_of_the_clean_cell_A": 1.79, "guest_to_neighbours_A": {"Cu": [1.81, 1.82, 1.85, 1.85, 1.99, 2.0]}, "guest_Voronoi_volume_A3": 7.1, "largest_move_of_the_host_A": 0.09, "guest_Bader_charge_e": -0.29, "segregation_energy_eV": -0.28}}, {"form": "interstitial, on the plane", "such_places_per_nm2": 13.99, "r²SCAN": {"nearest_site_of_the_clean_cell_A": 1.68, "guest_to_neighbours_A": {"Cu": [1.73, 1.76, 1.77, 2.01, 2.02]}, "guest_Voronoi_volume_A3": 8.1, "largest_move_of_the_host_A": 0.09, "guest_Bader_charge_e": -0.28, "segregation_energy_eV": -0.27}}, {"form": "interstitial, 1.0 Å from the plane", "such_places_per_nm2": 13.99, "r²SCAN": {"nearest_site_of_the_clean_cell_A": 1.74, "guest_to_neighbours_A": {"Cu": [1.79, 1.81, 1.82, 1.82, 1.84]}, "guest_Voronoi_volume_A3": 7.6, "largest_move_of_the_host_A": 0.1, "guest_Bader_charge_e": -0.27, "segregation_energy_eV": -0.17}}, {"form": "interstitial, 1.4 Å from the plane", "such_places_per_nm2": 13.99, "r²SCAN": {"nearest_site_of_the_clean_cell_A": 1.65, "guest_to_neighbours_A": {"Cu": [1.75, 1.75, 1.83, 1.83, 1.91, 2.18]}, "guest_Voronoi_volume_A3": 6.6, "largest_move_of_the_host_A": 0.11, "guest_Bader_charge_e": -0.29, "segregation_energy_eV": -0.11}}, {"form": "interstitial, on the plane", "such_places_per_nm2": 13.99, "r²SCAN": {"nearest_site_of_the_clean_cell_A": 1.64, "guest_to_neighbours_A": {"Cu": [1.68, 1.68, 1.8]}, "guest_Voronoi_volume_A3": 8.2, "largest_move_of_the_host_A": 0.07, "guest_Bader_charge_e": -0.24, "segregation_energy_eV": -0.11}}, {"form": "interstitial, 3.3 Å from the plane", "such_places_per_nm2": 13.99, "r²SCAN": {"nearest_site_of_the_clean_cell_A": 1.76, "guest_to_neighbours_A": {"Cu": [1.83, 1.83, 1.83, 1.84, 1.89, 1.89]}, "guest_Voronoi_volume_A3": 6.3, "largest_move_of_the_host_A": 0.09, "guest_Bader_charge_e": -0.27, "segregation_energy_eV": 0.0}}], "lowest_form": {"segregation_energy_eV": {"r²SCAN": -0.28, "PBEsol": -0.26, "RPBE": -0.21}, "agreement": "The methods agree on the sign. In r²SCAN, PBEsol and RPBE the boundary binds the guest. They span 0.07 eV, or 25% of the largest."}, "cohesion": {"method": "The cell is parted at the weakest cut that was found for the clean boundary (others may be as weak) by 13 Å of vacuum, with a dipole correction, and relaxed. The change in the work of separation is the guest's energy on the faces less that in its lowest form at the boundary (Rice and Wang's measure), so a positive one strengthens it and a negative one embrittles it. This is ideal brittle parting, with no plasticity, and it matters only as far as the guest gathers there. r²SCAN relaxed 3 of the potential's forms on the faces.", "lab_check": "This sort passed its lab check, of the sign of a guest's effect on cohesion in metals. Most of those measurements are loose, and the size of the change is unchecked.", "with_the_guest_in_its_lowest_form_on_or_just_under_either_face": {"form": "added, 0.5 Å beyond the outermost plane of a face", "r²SCAN": {"guest_to_neighbours_A": {"Cu": [1.71, 1.81, 1.81]}, "largest_move_of_the_host_A": 0.06, "guest_Bader_charge_e": -0.31, "change_in_work_function_eV": 0.02, "segregation_energy_eV": -0.71}, "change_in_work_of_separation_eV_per_guest": {"r²SCAN": -0.44, "PBEsol": -0.37, "RPBE": -0.37}, "at_this_coverage": {"r²SCAN": {"J_m2": -0.08, "percent_of_the_clean_work": -2.9}}, "agreement": "The methods agree on the sign. In r²SCAN, PBEsol and RPBE it lowers the work of separation of the boundary. They span 0.07 eV, or 16% of the largest."}, "with_the_guest_left_where_that_cut_finds_it": "the same form"}, "structure": {"about": "The lowest form at the boundary, relaxed in r²SCAN, in Å, from the guest outwards. The boundary is normal to z.", "cell": [[10.727, 0.0, 0.0], [3.576, 7.995, 0.0], [0.0, 0.0, 24.686]], "atoms": "H 0.00 0.00 0.00; Cu 0.00 1.40 -1.15; Cu 0.00 1.41 1.15; Cu -1.85 -0.18 0.00; Cu 1.85 -0.17 0.00; Cu 0.00 -1.02 1.71; Cu 0.00 -1.03 -1.71; Cu -1.80 0.56 2.59; Cu 1.80 0.56 2.59; Cu 1.80 0.55 -2.59; Cu -1.80 0.55 -2.59; Cu -1.80 -2.61 1.13; Cu 1.80 -2.61 1.13; Cu 1.80 -2.61 -1.14; Cu -1.80 -2.62 -1.14; Cu -0.01 3.83 0.00; Cu 1.79 2.98 -1.68; Cu -1.79 2.98 -1.68; Cu 1.79 2.98 1.68; Cu -1.79 2.98 1.68; Cu -3.58 1.39 -1.14; Cu -3.58 1.39 1.13; Cu 3.58 1.39 -1.14; Cu 3.58 1.40 1.13; Cu 0.00 2.18 -3.41; Cu 0.00 2.19 3.41; Cu 3.58 -1.01 1.69; Cu -3.58 -1.02 1.68; Cu 3.58 -1.02 -1.69; Cu -3.58 -1.02 -1.69; Cu 0.00 -0.22 4.16; Cu 0.00 -0.23 -4.17; Cu 1.79 -1.81 3.40; Cu -1.79 -1.81 3.40; Cu -1.79 -1.81 -3.41; Cu 1.79 -1.81 -3.41; Cu 0.00 -3.45 2.56; Cu 0.00 -3.45 -2.56; Cu -3.57 3.84 0.00; Cu 3.58 3.85 0.00; Cu -5.36 -0.16 0.00; Cu -3.58 2.19 -3.41; Cu -3.58 2.19 3.41; Cu 3.58 2.19 -3.41; Cu 3.58 2.19 3.41; Cu -1.79 1.37 4.98; Cu 1.79 1.38 4.98; Cu -1.79 1.37 -4.98; Cu 1.79 1.37 -4.98; Cu -3.58 -0.23 4.17; Cu 3.58 -0.23 4.17; Cu -3.58 -0.23 -4.17; Cu 3.58 -0.23 -4.17; Cu 3.58 -3.45 2.57; Cu -3.58 -3.45 2.57; Cu 3.58 -3.45 -2.57; Cu -3.58 -3.46 -2.57; Cu 0.00 -2.62 4.97; Cu 0.00 -2.63 -4.97; Cu 1.79 3.77 4.16; Cu 1.79 3.77 -4.16; Cu -1.79 3.77 4.17; Cu -1.79 3.77 -4.17; Cu 5.36 0.55 2.57; Cu 5.36 0.55 -2.57; Cu -5.36 -2.60 1.13; Cu -5.37 -2.61 -1.14; Cu -1.79 -1.02 5.78; Cu 1.79 -1.02 5.79; Cu -1.79 -1.02 -5.79; Cu 1.79 -1.02 -5.79; Cu 5.37 2.98 -1.68; Cu 5.37 2.98 1.68; Cu 0.00 2.98 5.79; Cu 0.00 2.97 -5.79; Cu 0.00 0.58 6.56; Cu 0.00 0.57 -6.56; Cu -5.36 -1.81 3.40; Cu -5.36 -1.81 -3.41; Cu -3.58 -2.63 4.97; Cu 3.58 -2.62 4.97; Cu -3.58 -2.63 -4.97; Cu 3.58 -2.63 -4.97; Cu 3.58 2.98 5.79; Cu -3.58 2.98 5.79; Cu -3.58 2.97 -5.79; Cu 3.58 2.98 -5.79; Cu 5.36 1.37 4.98; Cu 5.36 1.37 -4.98; Cu -3.58 0.58 6.57; Cu 3.58 0.58 6.57; Cu -3.58 0.57 -6.57; Cu 3.58 0.57 -6.57; Cu 0.00 -1.82 7.38; Cu 0.00 -1.82 -7.38; Cu -1.79 -3.42 6.56; Cu 1.79 -3.42 6.56; Cu -1.79 -3.42 -6.56; Cu 1.79 -3.42 -6.56; Cu 5.36 3.77 -4.17; Cu 5.36 3.78 4.16; Cu -1.79 2.18 7.38; Cu 1.79 2.18 7.38; Cu -1.79 2.18 -7.38; Cu 1.79 2.18 -7.38; Cu -5.36 -1.02 5.79; Cu -5.36 -1.03 -5.79; Cu -1.79 -0.22 8.19; Cu 1.79 -0.22 8.19; Cu -1.79 -0.22 -8.19; Cu 1.79 -0.22 -8.19; Cu -3.57 -1.82 7.38; Cu -3.57 -1.82 -7.38; Cu 3.58 -1.82 7.38; Cu 3.58 -1.82 -7.38; Cu 0.00 3.78 8.19; Cu 0.00 3.78 -8.19; Cu 0.00 1.36 8.94; Cu 0.00 1.36 -8.94; Cu -5.36 -3.42 6.56; Cu -5.36 -3.42 -6.56; Cu 5.36 2.18 7.38; Cu 5.36 2.18 -7.38; Cu -1.78 -2.64 8.94; Cu 1.79 -2.64 8.94; Cu -1.79 -2.64 -8.94; Cu 1.79 -2.64 -8.94; Cu -3.57 3.78 8.19; Cu 3.58 3.78 8.19; Cu -3.57 3.78 -8.19; Cu 3.58 3.78 -8.19; Cu -3.57 1.36 8.94; Cu -3.57 1.36 -8.94; Cu 3.58 1.36 8.94; Cu 3.58 1.36 -8.94; Cu -5.36 -0.22 8.19; Cu -5.36 -0.22 -8.19; Cu 0.00 -1.00 9.78; Cu 0.00 -1.00 -9.78; Cu -1.79 3.00 9.78; Cu 1.79 3.00 9.78; Cu -1.79 3.00 -9.78; Cu 1.79 3.00 -9.78; Cu -3.57 -1.00 9.78; Cu 3.58 -1.00 9.78; Cu -3.57 -1.00 -9.78; Cu 3.58 -1.00 -9.78; Cu -5.36 -2.64 8.94; Cu -5.36 -2.64 -8.94; Cu -1.79 0.57 10.67; Cu 1.79 0.57 10.67; Cu -1.79 0.57 -10.67; Cu 1.79 0.57 -10.67; Cu 0.00 -3.43 10.67; Cu 0.00 -3.43 -10.67; Cu 0.00 2.15 11.21; Cu 0.00 2.15 -11.21; Cu -1.79 -1.84 11.21; Cu 1.79 -1.84 11.21; Cu -1.79 -1.84 -11.21; Cu 1.79 -1.84 -11.21; Cu 5.37 3.00 9.78; Cu 5.37 3.00 -9.78; Cu -3.57 -3.43 10.67; Cu 3.58 -3.43 10.67; Cu -3.57 -3.43 -10.67; Cu 3.58 -3.43 -10.67; Cu 5.37 0.57 10.67; Cu 5.37 0.57 -10.67; Cu -3.57 2.15 11.21; Cu -3.57 2.15 -11.21; Cu 3.58 2.15 11.21; Cu 3.58 2.15 -11.21; Cu 0.00 -0.30 12.34; Cu -5.36 -1.84 11.21; Cu -5.36 -1.84 -11.21; Cu -3.57 -0.30 12.34; Cu 3.58 -0.30 12.34; Cu -1.79 3.70 12.34; Cu 1.79 3.70 12.34; Cu 5.37 3.70 12.34"}, "run_times": ["relaxations with the learned potential PET-MAD, which propose the guest's sites, 3 runs (108 to 180 atoms): 102 to 284 s each on 16 vCPUs (AMD EPYC).", "r²SCAN relaxation, 4 runs (108 to 109 atoms): 88 to 108 s each on 8 vCPUs (AMD EPYC).", "r²SCAN single point, with a search for lower electronic states, in the DFT code, 7 runs (108 to 181 atoms): 36 to 97 s each on one H200.", "r²SCAN single point, with a search for lower electronic states, in the DFT code, 2 runs (109 atoms): 390 to 593 s each on 16 vCPUs (AMD EPYC, Intel Xeon).", "PBEsol stresses of the perfect crystal, for its lattice, in the DFT code (1 atoms): 4 s on 16 vCPUs (AMD EPYC).", "PBEsol single point, with a search for lower electronic states, in the DFT code, 4 runs (108 to 181 atoms): 22 to 47 s each on one H200.", "RPBE stresses of the perfect crystal, for its lattice, in the DFT code (1 atoms): 5 s on 16 vCPUs (AMD EPYC).", "RPBE single point, with a search for lower electronic states, in the DFT code, 3 runs (109 to 180 atoms): 28 to 47 s each on one H200.", "RPBE single point, with a search for lower electronic states, in the DFT code, 3 runs (108 to 181 atoms): 30 to 48 s each on one H100.", "r²SCAN relaxation, 7 runs (180 to 181 atoms): 167 to 270 s each on 16 vCPUs (AMD EPYC).", "r²SCAN relaxation, 5 runs (180 to 181 atoms): 10 to 16 s each on one H200.", "r²SCAN relaxation, 3 runs (180 to 181 atoms): 11 to 19 s each on one H100.", "r²SCAN single point, with a search for lower electronic states, in the DFT code, 4 runs (180 to 181 atoms): 68 to 100 s each on one H100.", "PBEsol single point, with a search for lower electronic states, in the DFT code, 2 runs (180 to 181 atoms): 34 to 44 s each on one H100."]}